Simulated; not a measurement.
{"material": "Ruddlesden–Popper Ca₃Zr₂O₇, stress-free", "wanted": "its energy against competing phases", "series": ["Ruddlesden–Popper A₃Zr₂O₇, stress-free: A changes", "Ruddlesden–Popper Ca₃M₂O₇, stress-free: M changes", "Ruddlesden–Popper Caₙ₊₁ZrₙO₃ₙ₊₁, stress-free: n changes"], "method": "Plane-wave PAW DFT in VASP 6.6.1 (a patched build, r10), at 0 K and without spin, in a neutral periodic cell, Ca₆Zr₄O₁₄. It has a cutoff of 600 eV, mostly the GW potentials, a correction for Pulay stress, and 16 k-points, moved a quarter of a step off Γ. The learned potential PET-MAD searched for distortions from 34 shaken starts, and PBEsol relaxed its lowest minimum. Each functional relaxed the atoms and the lattice itself, and went on downhill wherever a vibration at Γ was unstable, alone or with a strain, whose stiffness was taken from the learned potential. So only distortions with this cell's period were tried. Each other phase has its own search and relaxations, in a cell and on a k-mesh of its own. HSE06's energies are for the r²SCAN+rVV10 structures, as PBEsol's on a fine k-mesh plus the hybrid's change from it on a coarse one.", "definitions": "A formula unit is that of the undoped host, Ca₃Zr₂O₇, with its share of any added or missing atoms. Energies have no zero-point or thermal part, and no surfaces. A cell's framework is the bonds of the cations on Zr's sites, up to 1.3 times each one's mean length. The cell counts as its phase while it keeps most of the ideal framework's bonds, gains few others, and keeps roughly its shape, so it may be tilted, distorted, or rebuilt around a dopant. Coordinations are Hoppe's effective ones. Other compounds of these elements, which weren't tried, may lie lower.", "known_errors": ["These energies have no check against measurements for such oxides.", "In four cases, finer k-meshes moved these energies by up to 1.5 meV per formula unit (6% of that difference), and HSE06's by up to 4 meV (1% of that one).", "The learned potential slightly favours polar forms. Of the first 135 cells that were searched again from another seed, two ended lower, by 1 and 4 meV per formula unit. "], "a_formula_unit_could_split_into": {"perovskite CaZrO₃": 2.0, "rock-salt CaO": 1.0}, "its energy over the compounds into which it could split, in meV per formula unit": {"r²SCAN+rVV10": 286.8, "PBEsol": 204.1, "LDA": 273.2, "HSE06": 177.1, "methods_agree_on_the_sign": "yes"}, "each_phase_in_r²SCAN+rVV10": {"Ruddlesden–Popper": {"space_group": "Cmc2_1", "a_b_c_A": [4.031, 4.031, 19.742], "volume_per_formula_unit_A3": 160.35, "mean_bond_A_and_coordination": {"Ca": [2.384, 5.6], "Zr": [2.1, 6.0]}, "framework's_bonds": {"ideal": 24, "lost": 0, "new": 0}, "largest_shift_from_an_ideal_site_A": 0.71, "HSE06_gap_eV": 5.7}, "perovskite CaZrO₃": {"space_group": "Pnma", "a_b_c_A": [4.003, 4.003, 3.995], "volume_per_formula_unit_A3": 63.97, "mean_bond_A_and_coordination": {"Ca": [2.438, 6.3], "Zr": [2.098, 6.0]}, "framework's_bonds": {"ideal": 24, "lost": 0, "new": 0}, "largest_shift_from_an_ideal_site_A": 0.65, "HSE06_gap_eV": 5.68}, "rock-salt CaO": {"space_group": "Fm-3m", "a_b_c_A": [4.777, 4.777, 4.777], "volume_per_formula_unit_A3": 27.25, "mean_bond_A_and_coordination": {"Ca": [2.388, 6.0]}, "framework's_bonds": {"ideal": 48, "lost": 0, "new": 0}, "largest_shift_from_an_ideal_site_A": 0.0, "HSE06_gap_eV": 5.34}}, "run_times": ["a search with the learned potential PET-MAD, 3 runs (16 to 24 atoms): 34 to 125 s each on 16 vCPUs (AMD EPYC).", "PBEsol relaxation in VASP, 6 runs (16 to 24 atoms): 86 to 187 s each on 16 vCPUs (AMD EPYC, Intel Xeon).", "PBEsol forces on displaced atoms in VASP, 7 runs (16 to 24 atoms): 248 to 737 s each on 16 vCPUs (AMD EPYC, Intel Xeon).", "r²SCAN+rVV10 relaxation in VASP, 3 runs (16 to 24 atoms): 686 to 1,107 s each on 16 vCPUs (AMD EPYC).", "PBEsol permittivity and Born charges by perturbation theory in VASP, 4 runs (16 to 24 atoms): 528 to 1,425 s each on 16 vCPUs (AMD EPYC, Intel Xeon).", "r²SCAN+rVV10 forces on displaced atoms in VASP, 7 runs (16 to 24 atoms): 649 to 1,127 s each on 16 vCPUs (AMD EPYC, Intel Xeon).", "r²SCAN+rVV10 relaxation under constant forces in VASP, 2 runs (24 atoms): 747 to 1,489 s each on 16 vCPUs (AMD EPYC).", "r²SCAN+rVV10 levels on a fine mesh in VASP (24 atoms): 301 s on 16 vCPUs (AMD EPYC).", "PBEsol relaxation under constant forces in VASP, 2 runs (24 atoms): 222 to 305 s each on 16 vCPUs (AMD EPYC, Intel Xeon).", "PBEsol levels on a fine mesh in VASP, 4 runs (16 to 24 atoms): 121 to 185 s each on 16 vCPUs (AMD EPYC).", "LDA relaxation in VASP, 3 runs (16 to 24 atoms): 154 to 191 s each on 16 vCPUs (AMD EPYC, Intel Xeon).", "LDA forces on displaced atoms in VASP, 3 runs (16 to 24 atoms): 131 to 668 s each on 16 vCPUs (AMD EPYC).", "LDA permittivity and Born charges by perturbation theory in VASP (24 atoms): 1,080 s on 16 vCPUs (Intel Xeon).", "LDA relaxation under constant forces in VASP, 2 runs (24 atoms): 161 to 260 s each on 16 vCPUs (Intel Xeon).", "LDA levels on a fine mesh in VASP (24 atoms): 110 s on 16 vCPUs (AMD EPYC).", "HSE06 single point in VASP, 3 runs (16 to 24 atoms): 238 to 860 s each on 32 vCPUs (AMD EPYC, Intel Xeon).", "dielectric-dependent hybrid single point in VASP (24 atoms): 767 s on 32 vCPUs (AMD EPYC)."]}